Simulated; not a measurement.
{"material": "P6₃mc AlN(11-20) on F-43m SiGe(110)", "family": "junctions of semiconductors and insulators", "design": {"substrate": "SiGe", "film": "AlN", "fit": 1}, "method": "One abrupt interface between two stoichiometric slabs in vacuum, at 0 K, with the film strained to the substrate. Indices are on the axes of each space group's standard setting. Each crystal was relaxed beforehand in r²SCAN+rVV10 in VASP. The learned potential PET-MAD ranked its faces and endings, and with D3 chose the arrangement, and but for magnetic metals and some other magnets set the film's thinning and inner displacements and each slab's far face, which DFT holds as they are. r²SCAN+rVV10 in our DFT code (PAW, 480 eV, dipole correction) relaxed up to 6 Å on each side of the interface, and the same atoms of each slab alone, for up to three pairs of endings. The values are those of the pair with the highest work of separation less the cost of its two cuts, which is the potential's less what the bare slabs gain in DFT. Band edges are those of the unstrained bulk crystals in HSE06, plus any spin–orbit shift from r²SCAN in VASP, lined up by the atoms' potentials in each slab's middle, and followed to the interface along any field there.", "check_against_measurements": {"summary": "The valence offsets were compared with published measurements on 103 pairs, whatever face was measured, and the conduction offsets on 40, many of them derived from measured gaps. They were 0.91 and 0.93 eV off (root mean square). Half of the valence offsets were within 0.38 eV, but 19 missed by over 1 eV, and the worst by 3.9 eV. Sorted afterwards, those with a face that is said to be made neutral by a partly filled plane, or with a warning of a field, did no better than predicting no change, and those with a gap of over 6 eV were about 1.2 eV off. The work and the dipole are unchecked. About a fifth of the library was added after this comparison: most of its magnets, ordered alloys and semimetals, every crystal of over 24 atoms, and those with Pr, Nd or a noble gas.", "properties": {"valence offset": {"bar": "missed, with a mean error in a change of 0.92 eV, against a bar of 0.35 and 1.76 for predicting no change", "least_change_taken_as_resolved": "0.95 eV"}, "conduction offset": {"bar": "missed, with a mean error in a change of 0.70 eV, against a bar of 0.35 and 1.42 for predicting no change", "least_change_taken_as_resolved": "0.95 eV"}}}, "known_limit": "Our DFT code often warns that a k-mesh, which is shifted off Γ, lacks the crystal's symmetry. For 107 bulk crystals with that warning, the HSE06 gaps were within 0.1 eV of VASP's. Its effect on the slabs is untested.", "warnings": ["Nothing tests how far the two crystals would react in time, or whether this interface could be grown. Other faces, endings or oxygen contents can give very different values."], "caution": "Some of these results are doubtful; see the notes after them.", "substrate": {"formula": "SiGe", "space_group": "F-43m", "lattice_lengths_A": [5.53, 5.53, 5.53], "face": "(110)", "cells_in_the_ending": 1, "outer_planes_before_relaxing": "SiGe, SiGe at 2.0 Å", "on_the_relaxed_bare_face": "each element's outermost atom lies at a depth of 0.0 Å for Ge and 0.8 Å for Si", "hse06_gap_eV": 1.01, "r2scan_rvv10_gap_without_spin_orbit_coupling_eV": 0.72, "spin_orbit_coupling_included": true, "bare_ionisation_energy_eV": 5.17, "bare_electron_affinity_eV": 4.16}, "film": {"formula": "AlN", "space_group": "P6_3mc", "lattice_lengths_A": [3.102, 3.102, 4.972], "face": "(11-20)", "cells_in_the_ending": 1, "outer_planes_before_relaxing": "Al₂N₂, Al₂N₂ at 1.6 Å", "on_the_relaxed_bare_face": "each element's outermost atom lies at a depth of 0.0 Å for N and 0.2 Å for Al", "note": "The lattice lengths are the unstrained crystal's, and the bare levels the strained film's.", "hse06_gap_eV": 5.64, "r2scan_rvv10_gap_without_spin_orbit_coupling_eV": 4.88, "spin_orbit_coupling_included": false, "bare_ionisation_energy_eV": 7.07, "bare_electron_affinity_eV": 1.42}, "fit": "3 cells of AlN(11-20) on 4 of SiGe(110), with [1-100] along [001], in 86.5 Å² and 248 atoms; the film is strained by +4.9% and +2.9% in the plane and −1.6% along its normal", "values": {"valence_offset_eV": -3.12, "conduction_offset_eV": 1.52, "work_of_separation_J_per_m2": 1.93, "shortest_distance_across_A": 1.79, "interface_dipole_eV": -1.22, "alignment": "straddling (type I), with the lower conduction edge in SiGe and the higher valence edge in SiGe"}, "standard_errors": {}, "definitions": {"valence_offset_eV": "The film's valence edge less the substrate's.", "conduction_offset_eV": "The film's conduction edge less the substrate's.", "work_of_separation_J_per_m2": "The energy to part the interface into two relaxed slabs, with the film still strained.", "shortest_distance_across_A": "The shortest distance between an atom of the substrate and one of the film.", "interface_dipole_eV": "How far joining raises the film's levels against the substrate's, from where a common vacuum level puts them."}, "search": ["the learned potential PET-MAD, with D3's dispersion, relaxed 32 placings, and has a work of separation of 1.97 J/m² for this one", "SiGe ends, before relaxing and in one cell of its face, in SiGe, SiGe at 2.0 Å", "AlN ends, before relaxing and in one cell of its face, in Al₂N₂, Al₂N₂ at 1.6 Å", "the far face of SiGe, away from the interface, is capped with hydrogen, which the count of atoms includes"], "other_endings": [], "bonding": "shortest distance across 1.79 Å (N–Si, the film's atom first); contacts within 1.17 times their covalent radii and 0.7 Å of both atoms' shortest: N–Si 3.5 per nm² at 1.79–1.89 Å, N–Ge 2.3 per nm² at 2.07 Å, Al–Si 2.3 per nm² at 2.37–2.50 Å, Al–Ge 3.5 per nm² at 2.40–2.48 Å", "structure": {"cell_A": [[0.0, 5.53, 0.0], [-15.643, 0.0, 0.0], [0.0, 0.0, 56.0]], "symbols": "Ge Si Ge Si Ge Si Ge Si Ge Si Ge Si Ge Si Ge Si Ge Si Ge Si Ge Si Ge Si H H Ge Si Ge Si Ge Si Ge Si Ge Si Ge Si Ge Si Ge Si Ge Si Ge Si Ge Si Ge Si H H Ge Si Ge Si Ge Si Ge Si Ge Si Ge Si Ge Si Ge Si Ge Si Ge Si Ge Si Ge Si H H Ge Si Ge Si Ge Si Ge Si Ge Si Ge Si Ge Si Ge Si Ge Si Ge Si Ge Si Ge Si H H Al Al N N Al Al N N Al Al N N Al Al N N Al Al N N Al Al N N Al Al N N Al Al N N Al Al N N Al Al N N Al Al N N Al Al N N Al Al N N Al Al N N Al Al N N Al Al N N Al Al N N Al Al N N Al Al N N Al Al N N Al Al N N Al Al N N Al Al N N Al Al N N Al Al N N Al Al N N Al Al N N Al Al N N Al Al N N Al Al N N Al Al N N Al Al N N Al Al N N Al Al N N Al Al N N Al Al N N", "substrate_atoms": 104, "positions_from_the_learned_potential_A": [[-9.77, 2.75, 8.68], [-7.81, 1.4, 8.67], [-11.72, 0.0, 10.6], [-9.77, 4.15, 10.6], [-9.77, 2.77, 12.56], [-11.73, 1.38, 12.55], [-11.73, 0.0, 14.51], [-9.78, 4.15, 14.51], [-9.78, 2.77, 16.47], [-11.73, 1.38, 16.47], [-11.73, 5.53, 18.42], [-9.78, 4.15, 18.42], [-9.78, 2.77, 20.38], [-11.73, 1.38, 20.38], [-11.73, 0.0, 22.33], [-9.78, 4.15, 22.33], [-9.78, 2.77, 24.29], [-11.73, 1.38, 24.29], [-11.71, 0.02, 26.31], [-9.78, 4.09, 26.33], [-9.79, 2.79, 28.42], [-11.78, 1.35, 28.34], [-12.05, 5.53, 30.37], [-9.8, 4.25, 30.46], [-9.77, 3.64, 7.43], [-7.81, 0.52, 7.46], [-5.86, 2.75, 8.68], [-3.9, 1.4, 8.67], [-7.81, 0.0, 10.6], [-5.86, 4.15, 10.6], [-5.86, 2.77, 12.56], [-7.82, 1.38, 12.55], [-7.82, 0.0, 14.51], [-5.87, 4.15, 14.51], [-5.87, 2.77, 16.47], [-7.82, 1.38, 16.47], [-7.82, 5.53, 18.42], [-5.87, 4.15, 18.42], [-5.87, 2.77, 20.38], [-7.82, 1.38, 20.38], [-7.82, 0.0, 22.33], [-5.87, 4.15, 22.33], [-5.87, 2.77, 24.29], [-7.82, 1.38, 24.29], [-7.86, 0.01, 26.29], [-5.91, 4.14, 26.27], [-5.87, 2.71, 28.22], [-7.82, 1.31, 28.35], [-7.52, 5.39, 30.34], [-5.36, 3.95, 30.22], [-5.86, 3.64, 7.43], [-3.9, 0.52, 7.46], [-1.95, 2.75, 8.68], [-15.64, 1.4, 8.67], [-3.9, 0.0, 10.6], [-1.95, 4.15, 10.6], [-1.95, 2.77, 12.56], [-3.91, 1.38, 12.55], [-3.91, 0.0, 14.51], [-1.96, 4.15, 14.51], [-1.96, 2.77, 16.47], [-3.91, 1.38, 16.47], [-3.91, 5.53, 18.42], [-1.96, 4.15, 18.42], [-1.96, 2.77, 20.38], [-3.91, 1.38, 20.38], [-3.91, 0.0, 22.33], [-1.96, 4.15, 22.33], [-1.96, 2.77, 24.29], [-3.91, 1.38, 24.29], [-3.93, 5.49, 26.16], [-1.96, 4.17, 26.17], [-1.93, 2.8, 28.08], [-3.9, 1.43, 28.01], [-3.84, 0.12, 29.9], [-1.92, 4.31, 29.92], [-1.95, 3.64, 7.43], [-15.63, 0.52, 7.46], [-13.68, 2.75, 8.68], [-11.72, 1.4, 8.67], [-15.64, 0.0, 10.6], [-13.68, 4.15, 10.6], [-13.68, 2.77, 12.56], [-15.64, 1.38, 12.55], [0.0, 0.0, 14.51], [-13.69, 4.15, 14.51], [-13.69, 2.77, 16.47], [0.0, 1.38, 16.47], [0.0, 5.53, 18.42], [-13.69, 4.15, 18.42], [-13.69, 2.77, 20.38], [0.0, 1.38, 20.38], [0.0, 0.0, 22.33], [-13.69, 4.15, 22.33], [-13.69, 2.77, 24.29], [0.0, 1.38, 24.29], [-15.62, 5.49, 26.16], [-13.65, 4.14, 26.28], [-13.73, 2.75, 28.25], [-15.64, 1.4, 28.02], [-0.01, 0.18, 29.98], [-14.21, 3.86, 30.37], [-13.68, 3.64, 7.43], [-11.72, 0.52, 7.46], [-6.66, 0.15, 48.42], [-4.05, 4.23, 48.42], [-4.88, 0.29, 48.57], [-2.27, 4.09, 48.57], [-6.78, 3.09, 47.17], [-4.17, 1.29, 47.17], [-4.82, 3.09, 47.14], [-2.21, 1.29, 47.14], [-6.77, 0.34, 45.57], [-4.16, 4.04, 45.57], [-4.8, 0.34, 45.59], [-2.2, 4.04, 45.59], [-6.76, 3.1, 44.07], [-4.16, 1.28, 44.07], [-4.8, 3.09, 44.07], [-2.2, 1.29, 44.07], [-6.76, 0.34, 42.54], [-4.15, 4.04, 42.54], [-4.8, 0.33, 42.54], [-2.19, 4.05, 42.54], [-6.76, 3.11, 41.02], [-4.15, 1.27, 41.02], [-4.8, 3.09, 41.02], [-2.19, 1.29, 41.02], [-6.76, 0.34, 39.49], [-4.15, 4.04, 39.49], [-4.8, 0.33, 39.49], [-2.19, 4.05, 39.49], [-6.76, 3.11, 37.97], [-4.15, 1.27, 37.97], [-4.8, 3.09, 37.97], [-2.19, 1.29, 37.97], [-6.75, 0.34, 36.45], [-4.14, 4.05, 36.44], [-4.81, 0.33, 36.42], [-2.2, 4.06, 36.45], [-6.74, 3.09, 34.95], [-4.13, 1.29, 34.92], [-4.8, 3.12, 34.85], [-2.19, 1.31, 34.99], [-6.75, 0.29, 33.4], [-4.12, 4.1, 33.35], [-4.83, 0.36, 33.34], [-2.18, 4.15, 33.41], [-6.82, 2.92, 32.05], [-3.99, 1.38, 31.93], [-4.97, 3.11, 31.8], [-2.2, 1.53, 32.16], [-11.87, 0.15, 48.42], [-9.27, 4.23, 48.42], [-10.09, 0.29, 48.57], [-7.49, 4.09, 48.57], [-11.99, 3.09, 47.17], [-9.39, 1.29, 47.17], [-10.03, 3.09, 47.14], [-7.42, 1.29, 47.14], [-11.98, 0.34, 45.57], [-9.37, 4.04, 45.57], [-10.02, 0.34, 45.59], [-7.41, 4.04, 45.59], [-11.98, 3.1, 44.07], [-9.37, 1.28, 44.07], [-10.02, 3.09, 44.07], [-7.41, 1.29, 44.07], [-11.98, 0.34, 42.54], [-9.37, 4.04, 42.54], [-10.01, 0.33, 42.54], [-7.41, 4.05, 42.54], [-11.98, 3.11, 41.02], [-9.37, 1.27, 41.02], [-10.01, 3.09, 41.02], [-7.41, 1.29, 41.02], [-11.98, 0.34, 39.49], [-9.37, 4.04, 39.49], [-10.01, 0.33, 39.49], [-7.41, 4.05, 39.49], [-11.98, 3.11, 37.97], [-9.37, 1.27, 37.97], [-10.01, 3.09, 37.97], [-7.41, 1.29, 37.97], [-11.98, 0.33, 36.47], [-9.37, 4.04, 36.46], [-10.01, 0.32, 36.43], [-7.41, 4.05, 36.42], [-11.97, 3.09, 34.96], [-9.36, 1.27, 34.95], [-10.02, 3.08, 34.91], [-7.41, 1.27, 34.88], [-11.99, 0.31, 33.44], [-9.41, 4.04, 33.43], [-10.05, 0.31, 33.4], [-7.47, 4.02, 33.38], [-12.04, 3.06, 31.91], [-9.44, 1.26, 31.93], [-10.08, 3.09, 31.83], [-7.55, 1.21, 31.86], [-1.44, 0.15, 48.42], [-14.48, 4.23, 48.42], [-15.31, 0.29, 48.57], [-12.7, 4.09, 48.57], [-1.56, 3.09, 47.17], [-14.6, 1.29, 47.17], [-15.25, 3.09, 47.14], [-12.64, 1.29, 47.14], [-1.55, 0.34, 45.57], [-14.59, 4.04, 45.57], [-15.23, 0.34, 45.59], [-12.62, 4.04, 45.59], [-1.55, 3.1, 44.07], [-14.58, 1.28, 44.07], [-15.23, 3.09, 44.07], [-12.63, 1.29, 44.07], [-1.55, 0.34, 42.54], [-14.58, 4.04, 42.54], [-15.23, 0.33, 42.54], [-12.62, 4.05, 42.54], [-1.55, 3.11, 41.02], [-14.58, 1.27, 41.02], [-15.23, 3.09, 41.02], [-12.62, 1.29, 41.02], [-1.55, 0.34, 39.49], [-14.58, 4.04, 39.49], [-15.23, 0.33, 39.49], [-12.62, 4.05, 39.49], [-1.55, 3.11, 37.97], [-14.58, 1.27, 37.97], [-15.23, 3.09, 37.97], [-12.62, 1.29, 37.97], [-1.55, 0.34, 36.47], [-14.59, 4.04, 36.46], [-15.22, 0.33, 36.44], [-12.62, 4.05, 36.44], [-1.57, 3.13, 34.93], [-14.58, 1.29, 34.95], [-15.23, 3.1, 34.9], [-12.62, 1.28, 34.92], [-1.53, 0.42, 33.44], [-14.55, 4.07, 33.43], [-15.19, 0.34, 33.42], [-12.6, 4.03, 33.41], [-1.47, 3.15, 31.93], [-14.59, 1.27, 31.91], [-15.03, 3.12, 31.83], [-12.6, 1.22, 31.86]], "relaxed_positions_A": [[-9.77, 2.75, 8.68], [-7.81, 1.4, 8.67], [-11.72, 0.0, 10.6], [-9.77, 4.15, 10.6], [-9.77, 2.77, 12.56], [-11.73, 1.38, 12.55], [-11.73, 0.0, 14.51], [-9.78, 4.15, 14.51], [-9.78, 2.77, 16.47], [-11.73, 1.38, 16.47], [-11.73, 5.53, 18.42], [-9.78, 4.15, 18.42], [-9.78, 2.77, 20.38], [-11.73, 1.38, 20.38], [-11.73, 0.0, 22.33], [-9.78, 4.15, 22.33], [-9.78, 2.77, 24.29], [-11.73, 1.38, 24.29], [-11.71, -0.0, 26.29], [-9.76, 4.12, 26.3], [-9.77, 2.76, 28.34], [-11.77, 1.43, 28.24], [-11.37, 6.1, 30.42], [-9.89, 4.15, 30.39], [-9.77, 3.64, 7.43], [-7.81, 0.52, 7.46], [-5.86, 2.75, 8.68], [-3.9, 1.4, 8.67], [-7.81, 0.0, 10.6], [-5.86, 4.15, 10.6], [-5.86, 2.77, 12.56], [-7.82, 1.38, 12.55], [-7.82, 0.0, 14.51], [-5.87, 4.15, 14.51], [-5.87, 2.77, 16.47], [-7.82, 1.38, 16.47], [-7.82, 5.53, 18.42], [-5.87, 4.15, 18.42], [-5.87, 2.77, 20.38], [-7.82, 1.38, 20.38], [-7.82, 0.0, 22.33], [-5.87, 4.15, 22.33], [-5.87, 2.77, 24.29], [-7.82, 1.38, 24.29], [-7.83, -0.0, 26.26], [-5.89, 4.14, 26.27], [-5.87, 2.71, 28.23], [-7.8, 1.29, 28.3], [-7.64, 5.38, 30.34], [-5.39, 4.0, 30.21], [-5.86, 3.64, 7.43], [-3.9, 0.52, 7.46], [-1.95, 2.75, 8.68], [-15.64, 1.4, 8.67], [-3.9, 0.0, 10.6], [-1.95, 4.15, 10.6], [-1.95, 2.77, 12.56], [-3.91, 1.38, 12.55], [-3.91, 0.0, 14.51], [-1.96, 4.15, 14.51], [-1.96, 2.77, 16.47], [-3.91, 1.38, 16.47], [-3.91, 5.53, 18.42], [-1.96, 4.15, 18.42], [-1.96, 2.77, 20.38], [-3.91, 1.38, 20.38], [-3.91, 0.0, 22.33], [-1.96, 4.15, 22.33], [-1.96, 2.77, 24.29], [-3.91, 1.38, 24.29], [-3.91, 5.49, 26.18], [-1.94, 4.14, 26.19], [-1.9, 2.8, 28.12], [-3.87, 1.44, 28.01], [-3.83, 0.14, 29.92], [-1.89, 4.33, 29.95], [-1.95, 3.64, 7.43], [-15.63, 0.52, 7.46], [-13.68, 2.75, 8.68], [-11.72, 1.4, 8.67], [-15.64, 0.0, 10.6], [-13.68, 4.15, 10.6], [-13.68, 2.77, 12.56], [-15.64, 1.38, 12.55], [0.0, 0.0, 14.51], [-13.69, 4.15, 14.51], [-13.69, 2.77, 16.47], [0.0, 1.38, 16.47], [0.0, 5.53, 18.42], [-13.69, 4.15, 18.42], [-13.69, 2.77, 20.38], [0.0, 1.38, 20.38], [0.0, 0.0, 22.33], [-13.69, 4.15, 22.33], [-13.69, 2.77, 24.29], [0.0, 1.38, 24.29], [-15.63, 5.49, 26.16], [-13.67, 4.14, 26.28], [-13.75, 2.77, 28.27], [-15.61, 1.37, 28.04], [0.09, 0.11, 29.99], [-14.1, 3.81, 30.47], [-13.68, 3.64, 7.43], [-11.72, 0.52, 7.46], [-6.7, 0.19, 48.45], [-4.1, 4.27, 48.45], [-4.93, 0.33, 48.61], [-2.32, 4.13, 48.61], [-6.83, 3.13, 47.21], [-4.22, 1.33, 47.21], [-4.86, 3.13, 47.18], [-2.26, 1.33, 47.18], [-6.81, 0.38, 45.61], [-4.21, 4.08, 45.61], [-4.85, 0.38, 45.63], [-2.24, 4.08, 45.63], [-6.81, 3.14, 44.11], [-4.2, 1.31, 44.11], [-4.85, 3.13, 44.11], [-2.24, 1.33, 44.11], [-6.81, 0.38, 42.58], [-4.2, 4.08, 42.58], [-4.85, 0.37, 42.58], [-2.24, 4.09, 42.58], [-6.81, 3.14, 41.06], [-4.2, 1.31, 41.06], [-4.85, 3.13, 41.06], [-2.24, 1.32, 41.06], [-6.81, 0.38, 39.53], [-4.2, 4.08, 39.53], [-4.85, 0.37, 39.53], [-2.24, 4.09, 39.53], [-6.81, 3.14, 38.0], [-4.2, 1.31, 38.0], [-4.85, 3.13, 38.0], [-2.24, 1.32, 38.0], [-6.8, 0.38, 36.47], [-4.19, 4.08, 36.45], [-4.86, 0.37, 36.46], [-2.25, 4.09, 36.49], [-6.8, 3.13, 34.95], [-4.18, 1.32, 34.92], [-4.85, 3.15, 34.88], [-2.24, 1.34, 35.03], [-6.83, 0.34, 33.39], [-4.17, 4.14, 33.34], [-4.91, 0.39, 33.37], [-2.23, 4.17, 33.45], [-6.91, 2.97, 32.01], [-4.05, 1.41, 31.94], [-5.04, 3.14, 31.8], [-2.27, 1.55, 32.23], [-11.92, 0.19, 48.45], [-9.31, 4.27, 48.45], [-10.14, 0.33, 48.61], [-7.53, 4.13, 48.61], [-12.04, 3.13, 47.21], [-9.43, 1.33, 47.21], [-10.08, 3.13, 47.18], [-7.47, 1.33, 47.18], [-12.03, 0.38, 45.61], [-9.42, 4.08, 45.61], [-10.06, 0.38, 45.63], [-7.46, 4.08, 45.63], [-12.02, 3.14, 44.11], [-9.42, 1.31, 44.11], [-10.06, 3.13, 44.11], [-7.46, 1.33, 44.11], [-12.02, 0.38, 42.58], [-9.41, 4.08, 42.58], [-10.06, 0.37, 42.58], [-7.45, 4.09, 42.58], [-12.02, 3.14, 41.06], [-9.41, 1.31, 41.06], [-10.06, 3.13, 41.06], [-7.45, 1.32, 41.06], [-12.02, 0.38, 39.53], [-9.41, 4.08, 39.53], [-10.06, 0.37, 39.53], [-7.45, 4.09, 39.53], [-12.02, 3.14, 38.0], [-9.41, 1.31, 38.0], [-10.06, 3.13, 38.0], [-7.45, 1.32, 38.0], [-12.03, 0.37, 36.49], [-9.41, 4.08, 36.48], [-10.06, 0.37, 36.48], [-7.45, 4.09, 36.46], [-12.03, 3.13, 34.98], [-9.42, 1.33, 34.97], [-10.06, 3.14, 34.95], [-7.46, 1.32, 34.92], [-12.04, 0.36, 33.46], [-9.47, 4.14, 33.45], [-10.1, 0.41, 33.46], [-7.52, 4.06, 33.4], [-12.16, 3.15, 31.91], [-9.58, 1.41, 31.92], [-10.16, 3.25, 31.92], [-7.65, 1.25, 31.86], [-1.49, 0.19, 48.45], [-14.53, 4.27, 48.45], [-15.36, 0.33, 48.61], [-12.75, 4.13, 48.61], [-1.61, 3.13, 47.21], [-14.65, 1.33, 47.21], [-15.29, 3.13, 47.18], [-12.69, 1.33, 47.18], [-1.6, 0.38, 45.61], [-14.63, 4.08, 45.61], [-15.28, 0.38, 45.63], [-12.67, 4.08, 45.63], [-1.59, 3.14, 44.11], [-14.63, 1.31, 44.11], [-15.28, 3.13, 44.11], [-12.67, 1.33, 44.11], [-1.59, 0.38, 42.58], [-14.63, 4.08, 42.58], [-15.28, 0.37, 42.58], [-12.67, 4.09, 42.58], [-1.59, 3.14, 41.06], [-14.63, 1.31, 41.06], [-15.28, 3.13, 41.06], [-12.67, 1.32, 41.06], [-1.59, 0.38, 39.53], [-14.63, 4.08, 39.53], [-15.28, 0.37, 39.53], [-12.67, 4.09, 39.53], [-1.59, 3.14, 38.0], [-14.63, 1.31, 38.0], [-15.28, 3.13, 38.0], [-12.67, 1.32, 38.0], [-1.6, 0.37, 36.5], [-14.64, 4.08, 36.48], [-15.27, 0.36, 36.49], [-12.67, 4.09, 36.49], [-1.62, 3.15, 34.95], [-14.64, 1.31, 34.97], [-15.28, 3.13, 34.95], [-12.67, 1.33, 34.97], [-1.58, 0.43, 33.45], [-14.6, 4.08, 33.45], [-15.24, 0.35, 33.46], [-12.65, 4.09, 33.48], [-1.49, 3.15, 31.96], [-14.61, 1.26, 31.91], [-15.12, 3.09, 31.89], [-12.63, 1.26, 31.91]], "largest_force_eV_per_A": 0.074}, "notes_on_the_results": {"warnings": ["Alone, the slab of SiGe has states deep in its gap, as a face that isn't fully reconstructed does. Its bare levels, the dipole and the work may therefore be far from a real surface's, and so may the line-up where the crystals hardly bond."]}, "run_times": ["structure search with the learned potential PET-MAD and D3 (248 atoms): 525 s on 16 vCPUs (AMD EPYC).", "r²SCAN+rVV10 potentials and edges of a bulk crystal in our DFT code, 2 runs (2 to 4 atoms): 3 to 4 s each on 16 vCPUs (AMD EPYC).", "HSE06 band edges of a bulk crystal in our DFT code, 2 runs (2 to 4 atoms): 4 to 8 s each on 16 vCPUs (AMD EPYC, Intel Xeon).", "r²SCAN+rVV10 relaxation of a slab in our DFT code, 3 runs (104 to 248 atoms): 111 to 1,978 s each on 16 vCPUs (AMD EPYC, Intel Xeon).", "r²SCAN+rVV10 single point of a slab in our DFT code, 3 runs (104 to 248 atoms): 50 to 269 s each on 16 vCPUs (AMD EPYC, Intel Xeon)."]}